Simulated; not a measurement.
{"material": "P6/mmm YSi₂(10-11) on C2/c Nb₂O₅(100)", "family": "metals on semiconductors and insulators", "design": {"substrate": "Nb2O5", "film": "YSi2 P6/mmm", "fit": 1}, "method": "One abrupt interface between two stoichiometric slabs in vacuum, at 0 K, with the film strained to the substrate. Indices are on the axes of each space group's standard setting. Each crystal was relaxed beforehand in r²SCAN+rVV10 in VASP. The learned potential PET-MAD ranked its faces and endings, and with D3 chose the arrangement, and but for magnetic metals and some other magnets set the film's thinning and inner displacements and each slab's far face, which DFT holds as they are. r²SCAN+rVV10 in our DFT code (PAW, 480 eV, dipole correction) relaxed up to 6 Å on each side of the interface, and the same atoms of each slab alone, for up to three pairs of endings. The values are those of the pair with the highest work of separation less the cost of its two cuts, which is the potential's less what the bare slabs gain in DFT. Band edges are those of the unstrained bulk crystals in HSE06, plus any spin–orbit shift from r²SCAN in VASP, lined up by the atoms' potentials in each slab's middle, and followed to the interface along any field there.", "check_against_measurements": {"summary": "The barriers were compared with published measurements on 249 pairs, whatever face was measured and with a pair's two barriers related by its measured gap, and were 0.45 eV off for electrons and 0.53 for holes (root mean square), with the largest misses on wide gaps. Their differences between two substrates under one metal beat predicting none, though for electrons only narrowly without the gaps of over 5 eV, but those between two metals on one substrate didn't: they were 0.44 eV off against 0.38, though 70% of those measured at 0.2 eV or more had the right sign. The works were compared with those of 62 pairs, mostly from liquid drops on ceramics or glass and then raised by 28% (the median by which the solid metals' calculated surface energies exceed their liquids' measured surface tensions), and were 0.76 J/m² too high on average, most of all on nitrides, SiC and diamond, and their differences were worse than predicting none (1.04 against 0.54 J/m²). The dipole is unchecked. Where two metals' barriers were calculated to differ by 0.65 eV or more, the measured difference was typically a third of that, so a ranking of metals is the calculation's, and may not hold in real contacts. The 25 electron barriers that were calculated at 0.6 eV or less, with 1.5 eV or more for holes, were 0.5 eV too low on average. About a fifth of the library was added after this comparison: most of its magnets, ordered alloys and semimetals, every crystal of over 24 atoms, and those with Pr, Nd or a noble gas. Eleven electron barriers with those metals, seven of them Cr's, were then 0.77 eV off, or 0.43 without Cr on BN, which was 2.2 eV too low. Three more were stopped unfinished.", "properties": {"electron barrier": {"bar": "missed, with an error in a change of substrate of 0.63 eV, against a bar of 0.40 and 1.31 for predicting no change", "least_change_taken_as_resolved": "0.65 eV"}, "hole barrier": {"bar": "missed, with an error in a change of substrate of 0.80 eV, against a bar of 0.40 and 1.71 for predicting no change", "least_change_taken_as_resolved": "0.8 eV"}}, "failed": {"a barrier's change between two metals on one substrate": "an error of 0.44 eV, against a bar of 0.40 and 0.38 for predicting no change", "work of separation": "an error in a change of 1.04 J/m², against a bar of 0.45 and 0.54 for predicting no change"}}, "known_limit": "Against measurements of liquid metals on crystals with a gap, this method's works of separation did worse than predicting no change. They are those of ideal, clean faces, and can be many times the measured ones, above all on diamond, SiC and nitrides. Our DFT code often warns that a k-mesh, which is shifted off Γ, lacks the crystal's symmetry. For 107 bulk crystals with that warning, the HSE06 gaps were within 0.1 eV of VASP's. Its effect on the slabs is untested.", "warnings": ["Nothing tests how far the two crystals would react in time, or whether this interface could be grown. Other faces, endings or oxygen contents can give very different values."], "caution": "Some of these results are doubtful; see the notes after them.", "substrate": {"formula": "Nb2O5", "space_group": "C2/c", "lattice_lengths_A": [12.77, 4.868, 5.545], "face": "(100)", "cells_in_the_ending": 1, "outer_planes_before_relaxing": "O₂, Nb₂ at 0.8 Å, O₂ at 1.2 Å, O₂ at 2.5 Å", "on_the_relaxed_bare_face": "each element's outermost atom lies at a depth of 0.0 Å for O and 0.9 Å for Nb", "hse06_gap_eV": 4.11, "r2scan_rvv10_gap_without_spin_orbit_coupling_eV": 3.09, "spin_orbit_coupling_included": true, "bare_ionisation_energy_eV": 8.81, "bare_electron_affinity_eV": 4.71}, "film": {"formula": "YSi2", "space_group": "P6/mmm", "lattice_lengths_A": [4.067, 4.067, 3.975], "face": "(10-11)", "cells_in_the_ending": 1, "outer_planes_before_relaxing": "Si, Y at 0.4 Å, Si at 0.9 Å, Si at 2.6 Å", "on_the_relaxed_bare_face": "each element's outermost atom lies at a depth of 0.0 Å for Si and 0.8 Å for Y", "note": "The lattice lengths are the unstrained crystal's, and the bare levels the strained film's.", "bare_work_function_eV": 4.11}, "fit": "4 cells of YSi₂(10-11) on 3 of Nb₂O₅(100), with [11-2-3] along [001], in 81.0 Å² and 186 atoms; the film is strained by −2.4% and −4.0% in the plane and +4.4% along its normal", "values": {"electron_barrier_eV": 0.3, "hole_barrier_eV": 3.81, "work_of_separation_J_per_m2": 1.07, "shortest_distance_across_A": 1.7, "interface_dipole_eV": -0.89}, "standard_errors": {"electron_barrier_eV": 0.2, "hole_barrier_eV": 0.2, "interface_dipole_eV": 0.2}, "definitions": {"electron_barrier_eV": "The substrate's conduction edge less the Fermi level.", "hole_barrier_eV": "The Fermi level less the substrate's valence edge.", "work_of_separation_J_per_m2": "The energy to part the interface into two relaxed slabs, with the film still strained.", "shortest_distance_across_A": "The shortest distance between an atom of the substrate and one of the film.", "interface_dipole_eV": "How far joining raises the film's levels against the substrate's, from where a common vacuum level puts them.", "standard_errors": "Rough allowances for tied endings, a field in a slab, charge in r²SCAN's bands or a semimetal's gap on the k-mesh. They aren't statistical, and leave out the method's own error."}, "search": ["the learned potential PET-MAD, with D3's dispersion, relaxed 32 placings, and has a work of separation of 1.29 J/m² for this one", "Nb₂O₅ ends, before relaxing and in one cell of its face, in O₂, Nb₂ at 0.8 Å, O₂ at 1.2 Å, O₂ at 2.5 Å", "YSi₂ ends, before relaxing and in one cell of its face, in Si, Y at 0.4 Å, Si at 0.9 Å, Si at 2.6 Å"], "other_endings": [], "bonding": "shortest distance across 1.70 Å (Si–O, the film's atom first); contacts within 1.17 times their covalent radii and 0.7 Å of both atoms' shortest: Si–O 1.2 per nm² at 1.70 Å, Y–O 9.9 per nm² at 2.21–2.49 Å, Si–Nb 3.7 per nm² at 2.90–3.20 Å", "structure": {"cell_A": [[0.0, 5.545, 0.0], [-14.604, 0.0, 0.0], [0.0, 0.0, 44.8]], "symbols": "O O Nb Nb O O O O O O Nb Nb O O O O Nb Nb O O O O O O Nb Nb O O O O Nb Nb O O O O O O Nb Nb O O O O Nb Nb O O O O O O Nb Nb O O O O Nb Nb O O O O O O Nb Nb O O O O Nb Nb O O O O O O Nb Nb O O O O Nb Nb O O O O O O Nb Nb O O O O Nb Nb O O O O O O Nb Nb O O O O Nb Nb O O O O O O Nb Nb O O Si Y Si Si Y Si Si Y Si Si Y Si Si Y Si Si Y Si Si Y Si Si Y Si Si Y Si Si Y Si Si Y Si Si Y Si Si Y Si Si Y Si Si Y Si Si Y Si Si Y Si Si Y Si Si Y Si Si Y Si", "substrate_atoms": 126, "positions_from_the_learned_potential_A": [[-9.59, 5.12, 6.69], [-5.01, 2.35, 6.68], [-8.66, 3.54, 7.48], [-5.95, 0.77, 7.48], [-7.41, 2.12, 7.47], [-7.2, 4.9, 7.47], [-5.38, 0.87, 9.27], [-9.22, 3.64, 9.28], [-7.02, 2.78, 10.61], [-7.58, 0.01, 10.61], [-6.05, 1.32, 11.01], [-8.55, 4.09, 11.01], [-5.22, 4.97, 11.82], [-9.38, 2.2, 11.82], [-6.95, 1.14, 12.91], [-7.65, 3.91, 12.91], [-6.13, 4.81, 13.73], [-8.48, 2.03, 13.73], [-5.14, 3.34, 14.11], [-9.46, 0.57, 14.11], [-7.79, 2.5, 15.45], [-6.82, 5.27, 15.45], [-9.46, 4.43, 16.79], [-5.14, 1.66, 16.79], [-8.48, 2.97, 17.17], [-6.13, 0.19, 17.17], [-7.65, 1.09, 17.98], [-6.95, 3.86, 17.98], [-9.39, 2.8, 19.11], [-5.23, 0.01, 19.09], [-8.52, 0.91, 19.81], [-6.06, 3.68, 19.88], [-7.56, 5.01, 20.31], [-7.05, 2.25, 20.32], [-5.36, 4.1, 21.71], [-9.27, 1.34, 21.63], [-7.02, 0.38, 23.25], [-7.52, 3.17, 23.28], [-5.96, 4.29, 23.46], [-8.49, 1.54, 23.26], [-5.08, 2.6, 24.23], [-9.34, 0.01, 24.36], [-4.73, 5.12, 6.69], [-0.14, 2.35, 6.68], [-3.79, 3.54, 7.48], [-1.09, 0.77, 7.48], [-2.54, 2.12, 7.47], [-2.33, 4.9, 7.47], [-0.51, 0.87, 9.27], [-4.36, 3.64, 9.28], [-2.15, 2.78, 10.61], [-2.72, 0.01, 10.61], [-1.18, 1.32, 11.01], [-3.68, 4.09, 11.01], [-0.35, 4.97, 11.82], [-4.52, 2.2, 11.82], [-2.08, 1.14, 12.91], [-2.79, 3.91, 12.91], [-1.26, 4.81, 13.73], [-3.61, 2.03, 13.73], [-0.28, 3.34, 14.11], [-4.59, 0.57, 14.11], [-2.92, 2.5, 15.45], [-1.95, 5.27, 15.45], [-4.59, 4.43, 16.79], [-0.28, 1.66, 16.79], [-3.61, 2.97, 17.17], [-1.26, 0.19, 17.17], [-2.79, 1.09, 17.98], [-2.08, 3.86, 17.98], [-4.53, 2.8, 19.09], [-0.36, 0.04, 19.13], [-3.67, 0.89, 19.78], [-1.21, 3.66, 19.82], [-2.75, 4.97, 20.29], [-2.18, 2.21, 20.33], [-0.48, 4.09, 21.6], [-4.58, 1.39, 21.48], [-2.34, 0.35, 22.91], [-2.71, 3.06, 23.23], [-1.31, 4.34, 23.22], [-3.82, 1.51, 23.12], [-0.29, 2.93, 24.39], [-4.64, 0.06, 24.24], [-14.46, 5.12, 6.69], [-9.88, 2.35, 6.68], [-13.53, 3.54, 7.48], [-10.82, 0.77, 7.48], [-12.27, 2.12, 7.47], [-12.07, 4.9, 7.47], [-10.25, 0.87, 9.27], [-14.09, 3.64, 9.28], [-11.89, 2.78, 10.61], [-12.45, 0.01, 10.61], [-10.92, 1.32, 11.01], [-13.42, 4.09, 11.01], [-10.09, 4.97, 11.82], [-14.25, 2.2, 11.82], [-11.82, 1.14, 12.91], [-12.52, 3.91, 12.91], [-11.0, 4.81, 13.73], [-13.35, 2.03, 13.73], [-10.01, 3.34, 14.11], [-14.33, 0.57, 14.11], [-12.66, 2.5, 15.45], [-11.68, 5.27, 15.45], [-14.33, 4.43, 16.79], [-10.01, 1.66, 16.79], [-13.35, 2.97, 17.17], [-11.0, 0.19, 17.17], [-12.52, 1.09, 17.98], [-11.82, 3.86, 17.98], [-14.26, 2.78, 19.11], [-10.08, 0.03, 19.11], [-13.41, 0.92, 19.9], [-10.94, 3.69, 19.87], [-12.44, 5.0, 20.33], [-11.88, 2.22, 20.29], [-10.29, 4.11, 21.72], [-13.94, 1.41, 21.76], [-12.01, 0.26, 23.74], [-12.32, 3.15, 23.57], [-10.68, 4.41, 23.49], [-13.48, 1.59, 23.56], [-9.88, 2.62, 24.29], [-14.56, 5.51, 24.04], [-11.91, 2.42, 38.12], [-13.0, 5.32, 37.31], [-14.05, 2.58, 37.22], [-10.86, 5.19, 35.24], [-11.93, 2.48, 34.83], [-12.98, 5.27, 34.32], [-13.54, 1.23, 32.61], [-10.93, 5.39, 32.11], [-11.98, 2.61, 31.6], [-12.5, 4.08, 29.87], [-13.53, 1.28, 29.5], [-10.9, 5.33, 28.78], [-11.43, 1.52, 27.32], [-8.98, 5.48, 26.62], [-13.51, 1.51, 26.45], [-0.95, 1.03, 38.12], [-2.05, 3.94, 37.31], [-3.1, 1.19, 37.22], [-14.51, 3.8, 35.24], [-0.97, 1.09, 34.83], [-2.03, 3.89, 34.32], [-2.59, 5.39, 32.61], [-14.59, 4.0, 32.11], [-1.02, 1.23, 31.6], [-1.62, 2.67, 29.82], [-2.63, 5.42, 29.4], [-14.59, 4.03, 28.9], [-0.53, 0.01, 27.24], [-13.21, 4.33, 25.32], [-2.53, 5.48, 26.0], [-4.6, 5.19, 38.12], [-5.7, 2.55, 37.31], [-6.75, 5.35, 37.22], [-3.56, 2.42, 35.24], [-4.62, 5.25, 34.83], [-5.68, 2.5, 34.32], [-6.24, 4.0, 32.61], [-3.63, 2.62, 32.11], [-4.67, 5.38, 31.6], [-5.24, 1.29, 29.8], [-6.26, 4.07, 29.4], [-3.69, 2.64, 28.72], [-4.21, 4.2, 27.1], [-1.54, 2.74, 26.58], [-6.42, 4.29, 26.33], [-8.25, 3.8, 38.12], [-9.35, 1.16, 37.31], [-10.4, 3.96, 37.22], [-7.21, 1.03, 35.24], [-8.28, 3.86, 34.83], [-9.33, 1.11, 34.32], [-9.89, 2.62, 32.61], [-7.28, 1.23, 32.11], [-8.33, 4.0, 31.6], [-8.83, 5.48, 29.84], [-9.87, 2.65, 29.53], [-7.33, 1.37, 28.78], [-7.98, 2.65, 26.87], [-5.25, 1.44, 26.15], [-10.23, 2.95, 25.95]], "relaxed_positions_A": [[-9.59, 5.12, 6.69], [-5.01, 2.35, 6.68], [-8.66, 3.54, 7.48], [-5.95, 0.77, 7.48], [-7.41, 2.12, 7.47], [-7.2, 4.9, 7.47], [-5.38, 0.87, 9.27], [-9.22, 3.64, 9.28], [-7.02, 2.78, 10.61], [-7.58, 0.01, 10.61], [-6.05, 1.32, 11.01], [-8.55, 4.09, 11.01], [-5.22, 4.97, 11.82], [-9.38, 2.2, 11.82], [-6.95, 1.14, 12.91], [-7.65, 3.91, 12.91], [-6.13, 4.81, 13.73], [-8.48, 2.03, 13.73], [-5.14, 3.34, 14.11], [-9.46, 0.57, 14.11], [-7.79, 2.5, 15.45], [-6.82, 5.27, 15.45], [-9.46, 4.43, 16.79], [-5.14, 1.66, 16.79], [-8.48, 2.97, 17.17], [-6.13, 0.19, 17.17], [-7.65, 1.09, 17.98], [-6.95, 3.86, 17.98], [-9.39, 2.81, 19.09], [-5.22, 0.02, 19.06], [-8.55, 0.94, 19.84], [-6.04, 3.72, 19.93], [-7.54, 5.04, 20.3], [-7.07, 2.28, 20.32], [-5.35, 4.08, 21.72], [-9.3, 1.32, 21.61], [-7.04, 0.42, 23.18], [-7.54, 3.23, 23.31], [-5.98, 4.35, 23.49], [-8.49, 1.58, 23.25], [-5.08, 2.63, 24.24], [-9.32, 0.09, 24.38], [-4.73, 5.12, 6.69], [-0.14, 2.35, 6.68], [-3.79, 3.54, 7.48], [-1.09, 0.77, 7.48], [-2.54, 2.12, 7.47], [-2.33, 4.9, 7.47], [-0.51, 0.87, 9.27], [-4.36, 3.64, 9.28], [-2.15, 2.78, 10.61], [-2.72, 0.01, 10.61], [-1.18, 1.32, 11.01], [-3.68, 4.09, 11.01], [-0.35, 4.97, 11.82], [-4.52, 2.2, 11.82], [-2.08, 1.14, 12.91], [-2.79, 3.91, 12.91], [-1.26, 4.81, 13.73], [-3.61, 2.03, 13.73], [-0.28, 3.34, 14.11], [-4.59, 0.57, 14.11], [-2.92, 2.5, 15.45], [-1.95, 5.27, 15.45], [-4.59, 4.43, 16.79], [-0.28, 1.66, 16.79], [-3.61, 2.97, 17.17], [-1.26, 0.19, 17.17], [-2.79, 1.09, 17.98], [-2.08, 3.86, 17.98], [-4.53, 2.82, 19.06], [-0.36, 0.04, 19.1], [-3.68, 0.92, 19.81], [-1.18, 3.7, 19.84], [-2.73, 5.0, 20.29], [-2.19, 2.25, 20.31], [-0.48, 4.11, 21.6], [-4.58, 1.39, 21.47], [-2.37, 0.37, 22.95], [-2.7, 3.09, 23.26], [-1.31, 4.41, 23.24], [-3.84, 1.58, 23.14], [-0.3, 2.94, 24.4], [-4.68, 0.11, 24.24], [-14.46, 5.12, 6.69], [-9.88, 2.35, 6.68], [-13.53, 3.54, 7.48], [-10.82, 0.77, 7.48], [-12.27, 2.12, 7.47], [-12.07, 4.9, 7.47], [-10.25, 0.87, 9.27], [-14.09, 3.64, 9.28], [-11.89, 2.78, 10.61], [-12.45, 0.01, 10.61], [-10.92, 1.32, 11.01], [-13.42, 4.09, 11.01], [-10.09, 4.97, 11.82], [-14.25, 2.2, 11.82], [-11.82, 1.14, 12.91], [-12.52, 3.91, 12.91], [-11.0, 4.81, 13.73], [-13.35, 2.03, 13.73], [-10.01, 3.34, 14.11], [-14.33, 0.57, 14.11], [-12.66, 2.5, 15.45], [-11.68, 5.27, 15.45], [-14.33, 4.43, 16.79], [-10.01, 1.66, 16.79], [-13.35, 2.97, 17.17], [-11.0, 0.19, 17.17], [-12.52, 1.09, 17.98], [-11.82, 3.86, 17.98], [-14.26, 2.79, 19.08], [-10.08, 0.02, 19.08], [-13.41, 0.96, 19.95], [-10.9, 3.73, 19.92], [-12.42, 5.03, 20.31], [-11.91, 2.25, 20.27], [-10.31, 4.04, 21.72], [-13.97, 1.39, 21.77], [-12.02, 0.33, 23.79], [-12.37, 3.22, 23.51], [-10.69, 4.52, 23.53], [-13.51, 1.68, 23.59], [-9.92, 2.69, 24.24], [-14.56, 5.52, 24.06], [-11.88, 2.38, 38.19], [-12.98, 5.29, 37.37], [-14.02, 2.54, 37.29], [-10.83, 5.15, 35.31], [-11.9, 2.44, 34.9], [-12.95, 5.24, 34.39], [-13.51, 1.19, 32.68], [-10.91, 5.35, 32.18], [-11.95, 2.58, 31.67], [-12.5, 4.02, 29.9], [-13.54, 1.22, 29.58], [-10.91, 5.35, 28.84], [-11.38, 1.54, 27.33], [-8.98, 5.52, 26.65], [-13.49, 1.56, 26.51], [-0.93, 0.99, 38.19], [-2.02, 3.9, 37.37], [-3.07, 1.15, 37.29], [-14.48, 3.76, 35.31], [-0.95, 1.05, 34.9], [-2.0, 3.85, 34.39], [-2.56, 5.35, 32.68], [-14.56, 3.96, 32.18], [-1.0, 1.19, 31.67], [-1.59, 2.67, 29.87], [-2.59, 5.42, 29.44], [-14.55, 3.94, 28.81], [-0.51, 0.03, 27.25], [-13.18, 4.37, 25.35], [-2.52, 5.51, 26.0], [-4.58, 5.15, 38.19], [-5.68, 2.51, 37.37], [-6.72, 5.31, 37.29], [-3.53, 2.38, 35.31], [-4.6, 5.21, 34.9], [-5.65, 2.46, 34.39], [-6.21, 3.97, 32.68], [-3.61, 2.58, 32.18], [-4.65, 5.35, 31.67], [-5.19, 1.27, 29.87], [-6.23, 4.06, 29.47], [-3.65, 2.64, 28.72], [-4.2, 4.22, 27.1], [-1.55, 2.78, 26.54], [-6.41, 4.29, 26.36], [-8.23, 3.77, 38.19], [-9.33, 1.13, 37.37], [-10.37, 3.92, 37.29], [-7.18, 0.99, 35.31], [-8.25, 3.83, 34.9], [-9.3, 1.08, 34.39], [-9.86, 2.58, 32.68], [-7.26, 1.19, 32.18], [-8.3, 3.96, 31.67], [-8.8, 5.47, 29.89], [-9.85, 2.64, 29.58], [-7.28, 1.36, 28.78], [-8.02, 2.7, 26.92], [-5.26, 1.47, 26.17], [-10.19, 2.96, 25.9]], "largest_force_eV_per_A": 0.072}, "notes_on_the_results": {"warnings": ["Alone, the slab of Nb₂O₅ has states deep in its gap, as a face that isn't fully reconstructed does. Its bare levels, the dipole and the work may therefore be far from a real surface's, and so may the line-up where the crystals hardly bond.", "The Fermi level has reached r²SCAN's own conduction band, whose carriers hold it back, so the barriers are less sure. The edges are read just behind the relaxed atoms.", "The joined cell has rearranged, moving an atom of Y in YSi₂ by 1.5 Å, and another search could end elsewhere."]}, "run_times": ["structure search with the learned potential PET-MAD and D3 (186 atoms): 456 s on 16 vCPUs (AMD EPYC).", "r²SCAN+rVV10 potentials and edges of a bulk crystal in our DFT code (14 atoms): 8 s on 16 vCPUs (Intel Xeon).", "HSE06 band edges of a bulk crystal in our DFT code (14 atoms): 19 s on 16 vCPUs (Intel Xeon).", "r²SCAN+rVV10 relaxation of a slab in our DFT code, 3 runs (60 to 186 atoms): 50 to 846 s each on 16 vCPUs (AMD EPYC).", "r²SCAN+rVV10 single point of a slab in our DFT code, 3 runs (60 to 186 atoms): 15 to 287 s each on 16 vCPUs (AMD EPYC)."]}